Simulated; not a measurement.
{"subject": "Diffusion of Ti along the coincidence interface of Cu(111) with Ru(0001)", "series": ["Solutes and the host's own atoms diffusing along the coincidence interface of Cu(111) with Ru(0001), in which the moving element changes", "Diffusion of Ti along interfaces of Cu (fcc), in which the liner or cap changes"], "method": "Plane-wave PAW r²SCAN, at a cutoff of 450 eV, with no spin–orbit coupling, zero-point energy, tunnelling or entropy. The periodic cell has 417 sites and one defect, 15.8 Å from its images. Its size is fixed, as are the atoms at its second interface, 14.7 Å away through the Cu and 8.7 Å on the other side. The perfect crystal's cell has 108 sites, and meshes that are about as dense. A learned potential proposed the defect's forms and the hops between them, some of several atoms at once, from 4.5 Å into the Cu, where heights are negative, to 1.0 Å beyond the interface. The guest wasn't tried on the sites of the Ru or inside that, where it may lie lower. An optimiser of ours then relaxed on r²SCAN's forces the forms that might be lowest, and the forms and saddles of the lowest routes, aiming at 0.03 eV/Å, on 2 k-points and with a Gaussian smearing of 0.25 eV. It passed by those of the host's hops that the potential, corrected by the case's DFT results, put about 0.3 eV or more under their route's top. Hops in which atoms pass from site to site in a ring round the cell were left out. Each relaxed hop was traced from end to end, in steps that move no atom by more than about 1 Å, so a short one may have no points but its ends and its top. No frequencies were calculated. Each energy is a single point on 12 k-points, with a search for lower electronic states, extrapolated from a smearing of 0.15 eV. There the program solves a few k-points and interpolates to the rest, and the search's trials take a coarser mesh. The other methods are such single points on r²SCAN's deciding structures, on 12 k-points, scaled to their own volume of Cu: PBEsol (360 eV, lengths × 0.9964) and RPBE (360 eV, lengths × 1.0269). Lengths, charges and moments are r²SCAN's. A route is a chain of hops that carries Ti on without end, at least partly along the named direction, and its migration barrier is its highest point over that defect's lowest form. A guest and its vacancy or extra atom travel together, within about half the cell's width, so routes on which they part are left out. Each activation energy counts from the lowest state in its own cell, so where the interface binds the mover it can have a higher one than the crystal and still carry more. An activation energy adds the cost of forming that defect from the lowest state of Ti in the same cell, with the host's atoms taken from or given to the perfect crystal.", "known_errors": "In random cases without a gap, a second search, twice as hard and on another potential, changed the easiest direction's value by 0.03 eV on average (2% of the mean value), and by over 0.1 eV in 4 of 32, and the other direction's by 0.02 eV on average (1% of the mean value), and by over 0.1 eV in 3 of 32. In tests, mostly of metals' grain boundaries, a new search in a cell of about twice the area changed the easiest direction's value by 0.15 eV on average (8% of the mean value), and by over 0.1 eV in 7 of 12, and the other direction's by 0.13 eV on average (6% of the mean value), and by over 0.1 eV in 3 of 11. One ordered boundary or interface at 0 K isn't a real one, which is more disordered and has many routes.", "lab_check": "This sort missed its lab check, of activation energies along wires' interfaces. Differences between liners or caps were off by 0.39 eV, or 128% of their measured size. Real liners and caps are often amorphous, and ours are crystals.", "clean_interface": {"method": "r²SCAN", "surface_cells_of_wire_and_partner": [13, 12], "angle_between_their_shortest_lattice_vectors_deg": 16.1, "wire_strain_percent": 0, "partner_principal_strains_percent": [-2.7, -2.7], "wire_thickness_A": 14.7, "partner_thickness_A": 8.7, "wire_atoms_in_a_full_layer": 13, "wire_atoms_added_at_the_interface": 0, "wires_outer_layers": [{"atoms": 13, "spacing_from_the_partners_first_layer_A": 2.29}], "pairs_across_the_interface": {"Cu-Ru": {"shortest_A": 2.47, "within_3.34_A": {"pairs_per_nm2": 58.4, "mean_A": 2.85}}}, "work_of_separation_J_m2": 3.27, "work_of_parting_one_layer_within_the_wire_J_m2": 3.22, "found_by": "learned potentials' searches over translations and the number of the wire's atoms, with the lowest forms relaxed in r²SCAN. The orientation and termination were chosen, and the interface was kept sharp."}, "doubts": ["This cell has three times the area of our usual one for this interface, in which a defect can join its own image, so other movers' values in that one aren't strictly comparable."], "in_the_perfect_crystal": [{"defect": "Ti on a site", "searched": {"PET-MAD": {"starts": 5, "forms": 1}, "r²SCAN": {"forms": 1}}, "forms": [{"form": "A", "Ti": {"neighbours_A": {"Cu": [2.57, 2.57, 2.57, 2.57, 2.57, 2.57, 2.57, 2.57, 2.57, 2.57, 2.57, 2.58]}, "next_atom_beyond_those_A": 3.57, "Voronoi_volume_A3": 12.0, "from_the_nearest_Cu_site_A": 0.0, "Bader_charge_e": 1.39, "moment_muB": 0.0}, "over_the_lowest_form_eV": {"r²SCAN": 0.0}}], "lowest_form_over_the_lowest_state_of_Ti_here_eV": {"r²SCAN": 0.0, "PBEsol": 0.0, "RPBE": 0.0}}, {"defect": "Ti in place of Cu, with one Cu vacancy", "searched": {"PET-MAD": {"starts": 20, "forms": 7, "paths": 17}, "r²SCAN": {"forms": 7, "paths": 2, "further_tops_looked_at": 5}}, "forms": [{"form": "A", "Ti": {"neighbours_A": {"Cu": [2.57, 2.57, 2.57, 2.57, 2.57, 2.57, 2.57, 2.57, 2.58, 2.58, 2.58, 2.58]}, "next_atom_beyond_those_A": 3.56, "Voronoi_volume_A3": 12.1, "from_the_nearest_Cu_site_A": 0.0, "Bader_charge_e": 1.39, "moment_muB": 0.0}, "emptiest_Cu_site_before_it_was_emptied": {"neighbours_A": {"Cu": [2.53, 2.53, 2.53, 2.53, 2.53, 2.53, 2.53, 2.53, 2.53, 2.53, 2.53, 2.53]}, "next_atom_beyond_those_A": 3.58, "Voronoi_volume_A3": 11.4}, "nearest_atom_to_that_site_now_A": 2.48, "Ti_to_that_A": 6.69, "over_the_lowest_form_eV": {"r²SCAN": 0.0}}, {"form": "B", "Ti": {"neighbours_A": {"Cu": [2.52, 2.53, 2.53, 2.53, 2.56, 2.56, 2.63, 2.63, 2.63, 2.63, 2.67]}, "next_atom_beyond_those_A": 3.39, "Voronoi_volume_A3": 13.3, "from_the_nearest_Cu_site_A": 0.17, "Bader_charge_e": 1.39, "moment_muB": 0.0}, "emptiest_Cu_site_before_it_was_emptied": {"neighbours_A": {"Cu": [2.53, 2.53, 2.53, 2.53, 2.53, 2.53, 2.53, 2.53, 2.53, 2.53, 2.53, 2.53]}, "next_atom_beyond_those_A": 3.58, "Voronoi_volume_A3": 11.4}, "nearest_atom_to_that_site_now_A": 2.36, "Ti_to_that_A": 2.36, "over_the_lowest_form_eV": {"r²SCAN": 0.01}}, {"form": "C", "Ti": {"neighbours_A": {"Cu": [2.57, 2.57, 2.57, 2.57, 2.57, 2.57, 2.57, 2.57, 2.57, 2.57, 2.58, 2.58]}, "next_atom_beyond_those_A": 3.56, "Voronoi_volume_A3": 12.0, "from_the_nearest_Cu_site_A": 0.0, "Bader_charge_e": 1.38, "moment_muB": 0.0}, "emptiest_Cu_site_before_it_was_emptied": {"neighbours_A": {"Cu": [2.53, 2.53, 2.53, 2.53, 2.53, 2.53, 2.53, 2.53, 2.53, 2.53, 2.53, 2.53]}, "next_atom_beyond_those_A": 3.58, "Voronoi_volume_A3": 11.4}, "nearest_atom_to_that_site_now_A": 2.49, "Ti_to_that_A": 5.65, "over_the_lowest_form_eV": {"r²SCAN": 0.05}}, {"form": "D", "Ti": {"neighbours_A": {"Cu": [2.56, 2.56, 2.57, 2.57, 2.57, 2.57, 2.57, 2.57, 2.57, 2.57, 2.57, 2.57]}, "next_atom_beyond_those_A": 3.56, "Voronoi_volume_A3": 12.0, "from_the_nearest_Cu_site_A": 0.01, "Bader_charge_e": 1.38, "moment_muB": 0.0}, "emptiest_Cu_site_before_it_was_emptied": {"neighbours_A": {"Cu": [2.53, 2.53, 2.53, 2.53, 2.53, 2.53, 2.53, 2.53, 2.53, 2.53, 2.53, 2.53]}, "next_atom_beyond_those_A": 3.58, "Voronoi_volume_A3": 11.4}, "nearest_atom_to_that_site_now_A": 2.49, "Ti_to_that_A": 3.58, "over_the_lowest_form_eV": {"r²SCAN": 0.07}}], "lowest_form_over_the_lowest_state_of_Ti_here_eV": {"r²SCAN": 1.14, "PBEsol": 1.23, "RPBE": 0.98}, "main_hops": [{"hop": 1, "between_forms": ["B", "B"], "atoms_that_move_A": [["Ti", 2.19]], "Ti_at_the_top": {"neighbours_A": {"Cu": [2.41, 2.41, 2.41, 2.41, 2.75, 2.75, 2.75, 2.76]}, "next_atom_beyond_those_A": 3.28, "Voronoi_volume_A3": 14.9, "Bader_charge_e": 1.4, "moment_muB": 0.33}, "top_over_its_two_ends_eV": {"r²SCAN": [0.57, 0.57]}, "top_over_the_lowest_form_eV": {"r²SCAN": 0.57}}, {"hop": 2, "between_forms": ["D", "B"], "atoms_that_move_A": [["Cu", 2.42]], "Cu_at_the_top": {"neighbours_A": {"Cu": [2.33, 2.33, 2.35, 2.35, 2.67, 2.74, 2.76], "Ti": [2.69]}, "next_atom_beyond_those_A": 3.25, "Voronoi_volume_A3": 14.4, "Bader_charge_e": -0.02, "moment_muB": 0.0}, "top_over_its_two_ends_eV": {"r²SCAN": [0.67, 0.73]}, "top_over_the_lowest_form_eV": {"r²SCAN": 0.74}}], "lowest_route_in_any_direction": {"hops_in_a_repeat": 5, "repeat_A": 2.53, "highest_hop": 2, "migration_barrier_eV": {"r²SCAN": 0.74, "PBEsol": 0.74, "RPBE": 0.63}}}, {"defect": "Ti as an interstitial, or on a site beside an interstitial Cu atom", "not_calculated": "The learned potential put this defect's forms, and any routes that it found, over 1 eV above another's."}], "at_the_interface": [{"defect": "Ti on a site", "searched": {"PET-MAD": {"starts": 26, "forms": 10}, "r²SCAN": {"forms": 4}}, "forms": [{"form": "A", "Ti": {"height_A": -0.91, "neighbours_A": {"Ru": [2.41, 2.61, 2.7], "Cu": [2.5, 2.61, 2.62, 2.64, 2.65, 2.65, 2.7, 2.74, 2.76]}, "next_atom_beyond_those_A": 3.5, "Voronoi_volume_A3": 12.8, "from_the_nearest_Cu_site_A": 0.2, "Bader_charge_e": 1.39, "moment_muB": 0.0}, "over_the_lowest_form_eV": {"r²SCAN": 0.0}}, {"form": "B", "Ti": {"height_A": -0.95, "neighbours_A": {"Ru": [2.41, 2.53, 3.09, 3.1], "Cu": [2.5, 2.52, 2.59, 2.65, 2.66, 2.66, 2.71, 2.71, 2.72]}, "next_atom_beyond_those_A": 3.67, "Voronoi_volume_A3": 12.7, "from_the_nearest_Cu_site_A": 0.18, "Bader_charge_e": 1.39, "moment_muB": 0.0}, "over_the_lowest_form_eV": {"r²SCAN": 0.1}}], "lowest_form_over_the_lowest_state_of_Ti_here_eV": {"r²SCAN": 0.0, "PBEsol": 0.0, "RPBE": 0.0}}, {"defect": "Ti in place of Cu, with one Cu vacancy", "searched": {"PET-MAD": {"starts": 280, "forms": 249, "paths": 216}, "r²SCAN": {"forms": 20, "paths": 13, "further_tops_looked_at": 2}}, "forms": [{"form": "A", "Ti": {"height_A": -0.9, "neighbours_A": {"Ru": [2.44, 2.55, 2.69], "Cu": [2.54, 2.64, 2.65, 2.65, 2.66, 2.66, 2.68, 2.74, 2.77]}, "next_atom_beyond_those_A": 3.49, "Voronoi_volume_A3": 13.0, "from_the_nearest_Cu_site_A": 0.24, "Bader_charge_e": 1.4, "moment_muB": 0.0}, "emptiest_Cu_site_before_it_was_emptied": {"height_A": -1.24, "neighbours_A": {"Cu": [2.44, 2.46, 2.49, 2.51, 2.51, 2.51, 2.53, 2.59, 2.6], "Ru": [2.47]}, "next_atom_beyond_those_A": 3.17, "Voronoi_volume_A3": 12.2}, "nearest_atom_to_that_site_now_A": 2.3, "Ti_to_that_A": 4.29, "over_the_lowest_form_eV": {"r²SCAN": 0.0}}, {"form": "B", "Ti": {"height_A": -0.91, "neighbours_A": {"Ru": [2.42, 2.61, 2.67], "Cu": [2.54, 2.63, 2.64, 2.65, 2.66, 2.68, 2.7, 2.71, 2.76]}, "next_atom_beyond_those_A": 3.54, "Voronoi_volume_A3": 13.0, "from_the_nearest_Cu_site_A": 0.21, "Bader_charge_e": 1.4, "moment_muB": 0.0}, "emptiest_Cu_site_before_it_was_emptied": {"height_A": -1.24, "neighbours_A": {"Cu": [2.44, 2.46, 2.49, 2.51, 2.51, 2.51, 2.53, 2.59, 2.6], "Ru": [2.47]}, "next_atom_beyond_those_A": 3.17, "Voronoi_volume_A3": 12.2}, "nearest_atom_to_that_site_now_A": 2.21, "Ti_to_that_A": 4.51, "over_the_lowest_form_eV": {"r²SCAN": 0.0}}, {"form": "C", "Ti": {"height_A": -0.9, "neighbours_A": {"Ru": [2.42, 2.64, 2.64], "Cu": [2.53, 2.59, 2.61, 2.63, 2.69, 2.7, 2.71, 2.74, 2.75]}, "next_atom_beyond_those_A": 3.55, "Voronoi_volume_A3": 12.9, "from_the_nearest_Cu_site_A": 0.24, "Bader_charge_e": 1.39, "moment_muB": 0.0}, "emptiest_Cu_site_before_it_was_emptied": {"height_A": -1.24, "neighbours_A": {"Cu": [2.44, 2.46, 2.49, 2.51, 2.51, 2.51, 2.53, 2.59, 2.6], "Ru": [2.47]}, "next_atom_beyond_those_A": 3.17, "Voronoi_volume_A3": 12.2}, "nearest_atom_to_that_site_now_A": 2.28, "Ti_to_that_A": 5.03, "over_the_lowest_form_eV": {"r²SCAN": 0.05}}, {"form": "D", "Ti": {"height_A": -0.89, "neighbours_A": {"Ru": [2.43, 2.58, 2.67], "Cu": [2.57, 2.58, 2.6, 2.62, 2.69, 2.71, 2.77, 2.8]}, "next_atom_beyond_those_A": 3.44, "Voronoi_volume_A3": 14.0, "from_the_nearest_Cu_site_A": 0.29, "Bader_charge_e": 1.39, "moment_muB": 0.0}, "emptiest_Cu_site_before_it_was_emptied": {"height_A": -1.1, "neighbours_A": {"Cu": [2.41, 2.49, 2.53, 2.54, 2.57, 2.57, 2.57, 2.58, 2.61], "Ru": [2.56, 2.76, 2.87]}, "next_atom_beyond_those_A": 3.53, "Voronoi_volume_A3": 12.2}, "nearest_atom_to_that_site_now_A": 2.16, "Ti_to_that_A": 2.49, "over_the_lowest_form_eV": {"r²SCAN": 0.4}}, {"form": "E", "Ti": {"height_A": -0.91, "neighbours_A": {"Ru": [2.41, 2.59, 2.65], "Cu": [2.45, 2.6, 2.66, 2.66, 2.7, 2.73, 2.74, 2.81]}, "next_atom_beyond_those_A": 3.54, "Voronoi_volume_A3": 13.9, "from_the_nearest_Cu_site_A": 0.26, "Bader_charge_e": 1.38, "moment_muB": 0.0}, "emptiest_Cu_site_before_it_was_emptied": {"height_A": -1.1, "neighbours_A": {"Cu": [2.41, 2.49, 2.53, 2.54, 2.57, 2.57, 2.57, 2.58, 2.61], "Ru": [2.56, 2.76, 2.87]}, "next_atom_beyond_those_A": 3.53, "Voronoi_volume_A3": 12.2}, "nearest_atom_to_that_site_now_A": 2.19, "Ti_to_that_A": 2.41, "over_the_lowest_form_eV": {"r²SCAN": 0.46}}], "lowest_form_over_the_lowest_state_of_Ti_here_eV": {"r²SCAN": 0.76, "PBEsol": 0.87, "RPBE": 0.73}, "main_hops": [{"hop": 1, "between_forms": ["one that isn't listed", "E"], "atoms_that_move_A": [["Cu", 1.98]], "Cu_at_the_top": {"height_A": -1.05, "neighbours_A": {"Cu": [2.37, 2.38, 2.47, 2.67, 2.79], "Ru": [2.55, 2.62]}, "next_atom_beyond_those_A": 2.98, "Voronoi_volume_A3": 15.2, "Bader_charge_e": 0.07, "moment_muB": -0.0}, "top_over_the_lowest_form_eV": {"r²SCAN": 0.75}}, {"hop": 2, "between_forms": ["one that isn't listed", "one that isn't listed"], "atoms_that_move_A": [["Cu", 2.24]], "Cu_at_the_top": {"height_A": -1.05, "neighbours_A": {"Cu": [2.34, 2.36, 2.38, 2.79, 2.84], "Ru": [2.58, 2.65, 2.71]}, "next_atom_beyond_those_A": 3.09, "Voronoi_volume_A3": 14.7, "Bader_charge_e": 0.08, "moment_muB": 0.0}, "top_over_the_lowest_form_eV": {"r²SCAN": 0.78}}, {"hop": 3, "between_forms": ["D", "E"], "atoms_that_move_A": [["Ti", 2.32]], "Ti_at_the_top": {"height_A": -0.95, "neighbours_A": {"Ru": [2.4, 2.63, 2.7], "Cu": [2.43, 2.5, 2.56, 2.75, 2.84, 2.86, 3.0]}, "next_atom_beyond_those_A": 3.21, "Voronoi_volume_A3": 14.6, "Bader_charge_e": 1.41, "moment_muB": 0.0}, "top_over_its_two_ends_eV": {"r²SCAN": [0.42, 0.36]}, "top_over_the_lowest_form_eV": {"r²SCAN": 0.82}}], "lowest_route_along_[-101]": {"hops_in_a_repeat": 26, "repeat_A": {"[-101]": 6.33, "[1-21]": 6.57}, "highest_hop": 3, "migration_barrier_eV": {"r²SCAN": 0.82, "PBEsol": 0.79, "RPBE": 0.74}}, "lowest_route_along_[1-21]": {"hops_in_a_repeat": 26, "repeat_A": {"[-101]": 6.33, "[1-21]": 6.57}, "highest_hop": 3, "migration_barrier_eV": {"r²SCAN": 0.82, "PBEsol": 0.79, "RPBE": 0.74}}}, {"defect": "Ti as an interstitial, or on a site beside an interstitial Cu atom", "not_calculated": "The learned potential put this defect's forms, and any routes that it found, over 1 eV above another's."}], "result": {"in the perfect crystal": {"carried_in_r²SCAN_by": "Ti in place of Cu, with one Cu vacancy", "activation_energy_eV": {"r²SCAN": 1.87, "PBEsol": 1.97, "RPBE": 1.62}}, "along [-101]": {"carried_in_r²SCAN_by": "Ti in place of Cu, with one Cu vacancy", "activation_energy_eV": {"r²SCAN": 1.58, "PBEsol": 1.65, "RPBE": 1.47}}, "along [1-21]": {"carried_in_r²SCAN_by": "Ti in place of Cu, with one Cu vacancy", "activation_energy_eV": {"r²SCAN": 1.58, "PBEsol": 1.65, "RPBE": 1.47}}, "segregation_energy_eV_negative_if_bound": {"r²SCAN": -0.99, "PBEsol": -0.9, "RPBE": -0.97}, "easiest_top_over_the_lowest_state_in_the_perfect_crystal_eV": {"r²SCAN": 0.59, "PBEsol": 0.76, "RPBE": 0.5}, "easiest_direction_less_the_perfect_crystal_eV": {"r²SCAN": -0.29, "PBEsol": -0.32, "RPBE": -0.15}, "agreement": "The methods agree on the sign. In r²SCAN, PBEsol and RPBE the activation energy is lower along the interface. They span 0.17 eV, or 53% of the largest.", "with_the_segregation_energy_counted": {"about": "That difference plus the segregation energy is the change in the activation energy of the flux of Ti, while it's dilute and in equilibrium with the perfect crystal. A strongly bound one soon fills its sites, and then gains less.", "easiest_direction_less_the_perfect_crystal_eV": {"r²SCAN": -1.28, "PBEsol": -1.22, "RPBE": -1.12}, "agreement": "The methods agree on the sign. In r²SCAN, PBEsol and RPBE that flux has a lower activation energy along the interface. They span 0.16 eV, or 12% of the largest."}, "log10_rates": {"about": "The common logarithm of (kT/h) exp(−E/kT), per second, with that activation energy as E. The prefactor is assumed, and entropies and correlation are left out, so it may be off by a few powers of ten.", "at_100_C": {"easiest direction": {"r²SCAN": -8.4, "PBEsol": -9.4, "RPBE": -7.0, "spread": 2.4}, "perfect crystal": {"r²SCAN": -12.4, "PBEsol": -13.7, "RPBE": -9.0, "spread": 4.7}}, "at_400_C": {"easiest direction": {"r²SCAN": 1.3, "PBEsol": 0.8, "RPBE": 2.1, "spread": 1.3}, "perfect crystal": {"r²SCAN": -0.9, "PBEsol": -1.6, "RPBE": 1.0, "spread": 2.6}}}}, "structures": {"of": "Ti in place of Cu, with one Cu vacancy, at the interface, relaxed in r²SCAN", "cell_A": [[-3.7923, 15.3264, 0.0], [-11.3769, -10.9474, 0.0], [0.0, 0.0, 23.3596]], "interface_at_z_A": 11.68, "symbols": "Ru Ru Ru Ru Ru Ru Ru Ru Ru Ru Ru Ru Ru Ru Ru Ru Ru Ru Ru Ru Ru Ru Ru Ru Ru Ru Ru Ru Ru Ru Ru Ru Ru Ru Ru Ru Cu Cu Cu Cu Cu Cu Cu Cu Cu Cu Cu Cu Cu Cu Cu Cu Cu Cu Cu Cu Cu Cu Cu Cu Cu Cu Cu Cu Cu Cu Cu Cu Cu Cu Cu Cu Cu Cu Cu Ru Ru Ru Ru Ru Ru Ru Ru Ru Ru Ru Ru Ru Ru Ru Ru Ru Ru Ru Ru Ru Ru Ru Ru Ru Ru Ru Ru Ru Ru Ru Ru Ru Ru Ru Ru Ru Ru Ru Ru Ru Ru Ru Ru Ru Ru Ru Ru Ru Ru Ru Ru Ru Ru Ru Ru Ru Ru Ru Ru Ru Ru Ru Ru Ru Ru Ru Ru Ru Ru Ru Ru Ru Ru Ru Ru Ru Ru Ru Ru Ru Ru Ru Ru Ru Ru Ru Ru Ru Ru Ru Ru Ru Ru Ru Ru Ru Ru Ru Ru Ru Ru Ru Ru Ru Ru Ru Ru Cu Cu Cu Cu Cu Cu Cu Cu Cu Cu Cu Cu Cu Cu Cu Cu Cu Cu Cu Cu Cu Cu Cu Cu Cu Cu Cu Cu Cu Cu Cu Cu Cu Cu Cu Cu Cu Cu Cu Cu Cu Cu Cu Cu Cu Cu Cu Cu Cu Cu Cu Cu Cu Cu Cu Cu Cu Cu Cu Cu Cu Cu Cu Cu Cu Cu Cu Cu Cu Cu Cu Cu Cu Cu Cu Cu Cu Cu Cu Cu Cu Cu Cu Cu Cu Cu Cu Cu Cu Cu Cu Cu Cu Cu Cu Cu Cu Cu Cu Cu Cu Cu Cu Cu Cu Cu Cu Cu Cu Cu Cu Cu Cu Cu Cu Cu Cu Cu Cu Cu Cu Cu Cu Cu Cu Cu Cu Cu Cu Cu Cu Cu Cu Cu Cu Cu Cu Cu Cu Cu Cu Cu Cu Cu Cu Cu Cu Cu Cu Cu Cu Cu Cu Cu Cu Cu Cu Cu Cu Cu Cu Cu Cu Cu Cu Cu Cu Cu Cu Cu Cu Cu Cu Cu Cu Cu Cu Cu Cu Cu Cu Cu Cu Cu Cu Cu Cu Cu Cu Cu Cu Cu Cu Cu Cu Cu Cu Cu Cu Cu Cu Cu Cu Cu Cu Cu Cu Cu Cu Cu Cu Cu Cu Cu Cu Cu Cu Cu Cu Cu Cu Cu Cu Cu Cu Cu Cu Cu Cu Cu Cu Cu Ti", "lowest_form_A": [[-15.15, 4.38, 19.22], [-3.14, 3.22, 19.2], [-2.56, 0.69, 19.21], [-8.22, 4.76, 19.21], [-5.67, 4.04, 19.2], [-5.11, 1.44, 19.2], [-10.78, 5.44, 19.21], [-7.6, 2.21, 19.21], [-6.98, -0.37, 19.22], [-12.61, 3.62, 19.21], [-10.09, 2.89, 19.21], [-9.49, 0.32, 19.22], [-6.3, 6.56, 19.22], [5.71, 5.42, 19.2], [6.29, 2.88, 19.21], [0.62, 6.95, 19.21], [3.18, 6.23, 19.2], [3.74, 3.63, 19.2], [-1.93, 7.63, 19.21], [1.25, 4.4, 19.21], [1.86, 1.82, 19.22], [-3.76, 5.81, 19.21], [-1.25, 5.08, 19.21], [-0.64, 2.51, 19.22], [-12.62, 13.13, 19.22], [-0.62, 11.98, 19.2], [-0.04, 9.44, 19.21], [-5.7, 13.52, 19.21], [-3.14, 12.8, 19.2], [-2.58, 10.2, 19.2], [-8.25, 14.2, 19.21], [-5.07, 10.97, 19.21], [-4.46, 8.39, 19.22], [-10.09, 12.38, 19.21], [-7.57, 11.64, 19.21], [-6.96, 9.08, 19.22], [-2.05, 1.56, 21.5], [-12.31, 1.55, 21.6], [-13.63, 3.63, 21.5], [-8.44, -0.75, 21.44], [-9.72, 1.51, 21.48], [-11.02, 3.68, 21.46], [-5.84, -0.76, 21.48], [-7.1, 1.33, 21.5], [-8.45, 3.56, 21.46], [-3.31, -0.72, 21.46], [-4.51, 1.46, 21.6], [-5.96, 3.51, 21.6], [-7.22, 5.77, 21.48], [6.8, 3.75, 21.5], [-3.46, 3.74, 21.6], [-4.78, 5.82, 21.5], [0.41, 1.44, 21.44], [-0.87, 3.7, 21.48], [-2.17, 5.87, 21.46], [3.01, 1.43, 21.48], [1.75, 3.52, 21.5], [0.4, 5.75, 21.46], [5.54, 1.46, 21.46], [4.34, 3.64, 21.6], [2.89, 5.7, 21.6], [1.63, 7.96, 21.48], [0.48, 10.32, 21.5], [-9.78, 10.31, 21.6], [-11.1, 12.38, 21.5], [-5.91, 8.01, 21.44], [-7.19, 10.26, 21.48], [-8.49, 12.44, 21.46], [-3.31, 8.0, 21.48], [-4.57, 10.09, 21.5], [-5.92, 12.32, 21.46], [-0.78, 8.03, 21.46], [-1.98, 10.21, 21.6], [-3.43, 12.26, 21.6], [-4.69, 14.53, 21.48], [-1.04, 1.05, 12.82], [-4.25, 4.36, 12.84], [-3.56, 1.82, 12.83], [-9.26, 5.81, 12.84], [-6.75, 5.05, 12.83], [-6.13, 2.5, 12.83], [-5.47, 0.01, 12.82], [-8.68, 3.23, 12.84], [-8.05, 0.7, 12.81], [-7.4, -1.82, 12.81], [-11.22, 4.02, 12.82], [-10.54, 1.46, 12.82], [-6.33, 6.54, 14.94], [-3.18, 3.26, 14.96], [-2.54, 0.71, 14.94], [-8.23, 4.72, 14.92], [-5.7, 3.99, 14.96], [-5.07, 1.45, 14.95], [-10.76, 5.46, 14.92], [-7.6, 2.16, 14.94], [-6.97, -0.38, 14.94], [-12.66, 3.63, 14.96], [-10.15, 2.9, 14.94], [-9.5, 0.33, 14.96], [-1.07, 1.07, 17.1], [-4.22, 4.36, 17.12], [-3.6, 1.8, 17.12], [-9.28, 5.81, 17.08], [-6.76, 5.09, 17.1], [-6.13, 2.54, 17.12], [-5.49, -0.02, 17.1], [-8.65, 3.27, 17.08], [-8.02, 0.72, 17.1], [-13.7, 4.73, 17.1], [-11.17, 4.0, 17.08], [-10.54, 1.44, 17.1], [7.8, 3.25, 12.82], [4.59, 6.56, 12.83], [5.28, 4.01, 12.83], [-0.44, 8.0, 12.72], [2.08, 7.23, 12.81], [2.72, 4.69, 12.83], [3.37, 2.2, 12.83], [0.16, 5.4, 12.81], [0.8, 2.89, 12.82], [1.45, 0.38, 12.82], [-2.38, 6.21, 12.84], [-1.73, 3.63, 12.83], [2.51, 8.73, 14.92], [5.66, 5.45, 14.96], [6.3, 2.9, 14.93], [0.61, 6.91, 14.88], [3.14, 6.18, 14.95], [3.78, 3.64, 14.96], [-1.91, 7.65, 14.9], [1.25, 4.36, 14.94], [1.88, 1.81, 14.94], [-3.81, 5.82, 14.95], [-1.29, 5.09, 14.92], [-0.65, 2.53, 14.94], [7.78, 3.26, 17.1], [4.63, 6.55, 17.11], [5.25, 3.98, 17.11], [-0.44, 8.0, 17.07], [2.09, 7.28, 17.1], [2.72, 4.73, 17.11], [3.36, 2.17, 17.1], [0.2, 5.47, 17.07], [0.83, 2.91, 17.1], [-4.85, 6.92, 17.1], [-2.32, 6.19, 17.08], [-1.69, 3.63, 17.1], [1.49, 9.82, 12.8], [-1.76, 13.15, 12.79], [-1.06, 10.54, 12.81], [-6.73, 14.58, 12.84], [-4.24, 13.81, 12.84], [-3.6, 11.27, 12.83], [-2.97, 8.77, 12.84], [-6.15, 11.98, 12.83], [-5.52, 9.46, 12.82], [-4.87, 6.93, 12.82], [-8.69, 12.78, 12.83], [-8.05, 10.2, 12.83], [-3.8, 15.3, 14.95], [-0.66, 12.02, 14.95], [-0.01, 9.46, 14.91], [-5.7, 13.47, 14.92], [-3.17, 12.74, 14.98], [-2.54, 10.21, 14.96], [-8.23, 14.22, 14.92], [-5.07, 10.92, 14.94], [-4.44, 8.37, 14.95], [-10.13, 12.38, 14.94], [-7.61, 11.65, 14.92], [-6.98, 9.1, 14.94], [1.46, 9.82, 17.1], [-1.69, 13.12, 17.11], [-1.06, 10.55, 17.11], [-6.76, 14.57, 17.08], [-4.23, 13.85, 17.1], [-3.6, 11.3, 17.12], [-2.96, 8.74, 17.1], [-6.13, 12.03, 17.08], [-5.49, 9.48, 17.1], [-11.18, 13.48, 17.09], [-8.64, 12.76, 17.08], [-8.02, 10.2, 17.1], [-0.81, 0.7, 0.18], [-10.95, 0.73, 0.23], [-12.22, 2.95, 0.24], [-7.14, -1.46, 0.18], [-8.44, 0.7, 0.18], [-9.7, 2.91, 0.19], [-10.92, 5.11, 0.19], [-5.87, 0.71, 0.22], [-7.18, 2.86, 0.24], [-8.41, 5.06, 0.19], [-3.31, 0.7, 0.23], [-4.62, 2.9, 0.28], [-5.9, 5.08, 0.22], [-14.7, 4.36, 2.26], [-9.66, -0.03, 2.27], [-10.93, 2.17, 2.28], [-12.18, 4.38, 2.27], [-7.14, -0.01, 2.26], [-8.42, 2.16, 2.28], [-9.66, 4.36, 2.26], [-4.59, -0.01, 2.28], [-5.88, 2.17, 2.3], [-7.13, 4.35, 2.28], [-2.06, -0.03, 2.27], [-3.33, 2.16, 2.3], [-4.6, 4.37, 2.3], [-10.91, 3.63, 4.33], [-5.85, -0.74, 4.33], [-7.13, 1.44, 4.35], [-8.38, 3.63, 4.32], [-3.32, -0.75, 4.32], [-4.59, 1.44, 4.35], [-5.85, 3.63, 4.35], [-7.1, 5.82, 4.33], [-2.05, 1.43, 4.34], [-12.17, 1.44, 4.35], [-13.43, 3.64, 4.34], [-8.38, -0.75, 4.34], [-9.65, 1.43, 4.34], [-9.63, 2.9, 6.38], [-10.89, 5.09, 6.38], [-5.86, 0.72, 6.4], [-7.11, 2.91, 6.41], [-8.35, 5.1, 6.37], [-3.32, 0.71, 6.4], [-4.58, 2.9, 6.42], [-5.81, 5.1, 6.4], [-0.77, 0.71, 6.41], [-10.9, 0.69, 6.42], [-12.15, 2.89, 6.4], [-7.09, -1.47, 6.41], [-8.39, 0.7, 6.43], [-8.34, 2.19, 8.47], [-9.59, 4.37, 8.39], [-4.61, -0.0, 8.43], [-5.84, 2.2, 8.48], [-7.04, 4.4, 8.44], [-2.04, 0.0, 8.44], [-3.32, 2.16, 8.48], [-4.53, 4.35, 8.48], [-14.65, 4.38, 8.49], [-9.66, -0.05, 8.56], [-10.86, 2.13, 8.46], [-12.12, 4.33, 8.46], [-7.12, -0.0, 8.5], [-7.11, 5.97, 10.52], [-9.43, 1.48, 10.57], [-13.39, 3.59, 10.55], [-5.86, -0.87, 10.52], [-10.7, 3.58, 10.44], [-3.4, -0.74, 10.41], [-7.01, 1.46, 10.57], [-4.62, 1.41, 10.56], [-8.22, 3.78, 10.47], [-2.1, 1.49, 10.56], [-5.77, 3.7, 10.58], [-8.36, -0.74, 10.59], [8.04, 2.89, 0.18], [-2.1, 2.92, 0.22], [-3.37, 5.14, 0.24], [1.7, 0.73, 0.18], [0.41, 2.89, 0.18], [-0.86, 5.1, 0.2], [-2.07, 7.3, 0.2], [2.98, 2.9, 0.22], [1.66, 5.05, 0.24], [0.44, 7.25, 0.2], [5.54, 2.89, 0.23], [4.23, 5.09, 0.28], [2.95, 7.26, 0.22], [-5.85, 6.55, 2.26], [-0.81, 2.16, 2.27], [-2.08, 4.37, 2.28], [-3.33, 6.58, 2.28], [1.71, 2.18, 2.26], [0.43, 4.35, 2.28], [-0.81, 6.55, 2.27], [4.26, 2.18, 2.27], [2.97, 4.36, 2.3], [1.72, 6.54, 2.28], [6.79, 2.16, 2.27], [5.52, 4.35, 2.3], [4.25, 6.56, 2.3], [-2.06, 5.82, 4.34], [3.0, 1.45, 4.34], [1.72, 3.63, 4.34], [0.47, 5.82, 4.34], [5.53, 1.44, 4.32], [4.26, 3.63, 4.35], [3.0, 5.82, 4.35], [1.75, 8.01, 4.34], [6.8, 3.62, 4.34], [-3.32, 3.62, 4.35], [-4.58, 5.83, 4.34], [0.47, 1.44, 4.34], [-0.8, 3.62, 4.34], [-0.78, 5.08, 6.4], [-2.04, 7.28, 6.41], [3.0, 2.91, 6.4], [1.75, 5.09, 6.4], [0.5, 7.27, 6.39], [5.54, 2.9, 6.39], [4.28, 5.09, 6.42], [3.04, 7.29, 6.4], [8.09, 2.9, 6.41], [-2.05, 2.88, 6.42], [-3.3, 5.08, 6.4], [1.76, 0.72, 6.42], [0.48, 2.9, 6.42], [0.52, 4.39, 8.48], [-0.74, 6.55, 8.43], [4.25, 2.17, 8.43], [3.02, 4.38, 8.48], [1.81, 6.58, 8.44], [6.82, 2.19, 8.44], [5.54, 4.34, 8.48], [4.32, 6.54, 8.48], [-5.78, 6.56, 8.49], [-0.77, 2.17, 8.51], [-2.01, 4.33, 8.47], [-3.26, 6.52, 8.47], [1.75, 2.18, 8.5], [1.82, 8.1, 10.5], [-3.23, 3.62, 10.58], [-0.63, 3.67, 10.56], [-4.5, 5.76, 10.56], [3.0, 1.31, 10.53], [-1.86, 5.77, 10.47], [5.49, 1.47, 10.41], [1.81, 3.66, 10.57], [4.22, 3.59, 10.56], [0.59, 6.01, 10.47], [6.76, 3.68, 10.55], [3.08, 5.87, 10.58], [0.5, 1.46, 10.6], [1.72, 9.46, 0.18], [-8.42, 9.49, 0.22], [-9.69, 11.71, 0.24], [-4.62, 7.3, 0.18], [-5.9, 9.46, 0.18], [-7.17, 11.67, 0.2], [-8.39, 13.87, 0.19], [-3.34, 9.47, 0.23], [-4.65, 11.62, 0.24], [-5.88, 13.82, 0.2], [-0.78, 9.46, 0.24], [-2.09, 11.66, 0.28], [-3.37, 13.83, 0.22], [-12.18, 13.12, 2.26], [-7.13, 8.73, 2.27], [-8.4, 10.93, 2.28], [-9.65, 13.14, 2.27], [-4.61, 8.75, 2.27], [-5.88, 10.92, 2.28], [-7.13, 13.12, 2.26], [-2.06, 8.75, 2.29], [-3.34, 10.93, 2.31], [-4.6, 13.11, 2.28], [0.47, 8.73, 2.28], [-0.8, 10.92, 2.3], [-2.07, 13.13, 2.3], [-8.37, 12.39, 4.33], [-3.32, 8.02, 4.35], [-4.59, 10.2, 4.36], [-5.85, 12.38, 4.34], [-0.79, 8.0, 4.33], [-2.06, 10.2, 4.37], [-3.32, 12.39, 4.36], [-4.57, 14.58, 4.33], [0.47, 10.19, 4.36], [-9.64, 10.19, 4.35], [-10.89, 12.4, 4.34], [-5.84, 8.01, 4.34], [-7.11, 10.19, 4.34], [-7.09, 11.64, 6.39], [-8.36, 13.85, 6.38], [-3.3, 9.48, 6.44], [-4.56, 11.66, 6.42], [-5.82, 13.85, 6.38], [-0.78, 9.45, 6.41], [-2.04, 11.66, 6.43], [-3.29, 13.86, 6.4], [1.76, 9.47, 6.42], [-8.36, 9.44, 6.41], [-9.61, 11.65, 6.4], [-4.56, 7.29, 6.42], [-5.82, 9.46, 6.43], [-5.8, 10.94, 8.47], [-7.08, 13.12, 8.39], [-2.02, 8.7, 8.51], [-3.28, 10.94, 8.52], [-4.53, 13.16, 8.45], [0.5, 8.7, 8.45], [-0.79, 10.87, 8.49], [-2.01, 13.1, 8.49], [-12.1, 13.13, 8.48], [-7.07, 8.72, 8.51], [-8.33, 10.88, 8.45], [-9.59, 13.1, 8.44], [-4.53, 8.74, 8.53], [-4.63, 14.72, 10.53], [-9.56, 10.16, 10.58], [-6.95, 10.21, 10.56], [-10.8, 12.32, 10.56], [-3.28, 7.84, 10.55], [-8.24, 12.3, 10.45], [-4.52, 10.22, 10.58], [-2.13, 10.04, 10.57], [-5.76, 12.52, 10.45], [0.32, 9.94, 10.56], [-3.32, 12.48, 10.59], [-5.8, 8.02, 10.6], [-12.06, 1.32, 10.78]], "top_of_the_easiest_route_A": [[-15.15, 4.38, 19.22], [-3.14, 3.22, 19.2], [-2.56, 0.69, 19.21], [-8.22, 4.76, 19.21], [-5.67, 4.04, 19.2], [-5.11, 1.44, 19.2], [-10.78, 5.44, 19.21], [-7.6, 2.21, 19.21], [-6.98, -0.37, 19.22], [-12.61, 3.62, 19.21], [-10.09, 2.89, 19.21], [-9.49, 0.32, 19.22], [-6.3, 6.56, 19.22], [5.71, 5.42, 19.2], [6.29, 2.88, 19.21], [0.62, 6.95, 19.21], [3.18, 6.23, 19.2], [3.74, 3.63, 19.2], [-1.93, 7.63, 19.21], [1.25, 4.4, 19.21], [1.86, 1.82, 19.22], [-3.76, 5.81, 19.21], [-1.25, 5.08, 19.21], [-0.64, 2.51, 19.22], [-12.62, 13.13, 19.22], [-0.62, 11.98, 19.2], [-0.04, 9.44, 19.21], [-5.7, 13.52, 19.21], [-3.14, 12.8, 19.2], [-2.58, 10.2, 19.2], [-8.25, 14.2, 19.21], [-5.07, 10.97, 19.21], [-4.46, 8.39, 19.22], [-10.09, 12.38, 19.21], [-7.57, 11.64, 19.21], [-6.96, 9.08, 19.22], [-2.05, 1.56, 21.5], [-12.31, 1.55, 21.6], [-13.63, 3.63, 21.5], [-8.44, -0.75, 21.44], [-9.72, 1.51, 21.48], [-11.02, 3.68, 21.46], [-5.84, -0.76, 21.48], [-7.1, 1.33, 21.5], [-8.45, 3.56, 21.46], [-3.31, -0.72, 21.46], [-4.51, 1.46, 21.6], [-5.96, 3.51, 21.6], [-7.22, 5.77, 21.48], [6.8, 3.75, 21.5], [-3.46, 3.74, 21.6], [-4.78, 5.82, 21.5], [0.41, 1.44, 21.44], [-0.87, 3.7, 21.48], [-2.17, 5.87, 21.46], [3.01, 1.43, 21.48], [1.75, 3.52, 21.5], [0.4, 5.75, 21.46], [5.54, 1.46, 21.46], [4.34, 3.64, 21.6], [2.89, 5.7, 21.6], [1.63, 7.96, 21.48], [0.48, 10.32, 21.5], [-9.78, 10.31, 21.6], [-11.1, 12.38, 21.5], [-5.91, 8.01, 21.44], [-7.19, 10.26, 21.48], [-8.49, 12.44, 21.46], [-3.31, 8.0, 21.48], [-4.57, 10.09, 21.5], [-5.92, 12.32, 21.46], [-0.78, 8.03, 21.46], [-1.98, 10.21, 21.6], [-3.43, 12.26, 21.6], [-4.69, 14.53, 21.48], [-1.03, 1.08, 12.82], [-4.24, 4.38, 12.84], [-3.57, 1.83, 12.84], [-9.22, 5.86, 12.83], [-6.73, 5.07, 12.84], [-6.13, 2.51, 12.84], [-5.48, 0.02, 12.83], [-8.66, 3.26, 12.85], [-8.05, 0.71, 12.82], [-7.39, -1.82, 12.82], [-11.17, 4.07, 12.83], [-10.58, 1.47, 12.81], [-6.33, 6.56, 14.94], [-3.17, 3.27, 14.97], [-2.53, 0.73, 14.95], [-8.22, 4.74, 14.92], [-5.69, 4.0, 14.96], [-5.06, 1.46, 14.96], [-10.75, 5.48, 14.93], [-7.6, 2.18, 14.94], [-6.97, -0.37, 14.94], [-12.64, 3.66, 14.98], [-10.13, 2.91, 14.92], [-9.51, 0.36, 14.94], [-1.06, 1.08, 17.1], [-4.21, 4.37, 17.12], [-3.59, 1.8, 17.12], [-9.28, 5.82, 17.08], [-6.75, 5.1, 17.1], [-6.12, 2.55, 17.12], [-5.49, -0.02, 17.1], [-8.65, 3.28, 17.08], [-8.02, 0.72, 17.1], [-13.7, 4.74, 17.1], [-11.16, 4.01, 17.08], [-10.54, 1.45, 17.1], [7.82, 3.28, 12.82], [4.6, 6.56, 12.83], [5.29, 4.03, 12.83], [-0.41, 8.06, 12.83], [2.1, 7.25, 12.83], [2.72, 4.7, 12.82], [3.38, 2.21, 12.82], [0.16, 5.46, 12.83], [0.8, 2.91, 12.82], [1.47, 0.38, 12.81], [-2.35, 6.25, 12.84], [-1.73, 3.66, 12.82], [2.52, 8.74, 14.94], [5.67, 5.47, 14.96], [6.31, 2.92, 14.95], [0.62, 6.93, 14.91], [3.15, 6.19, 14.95], [3.78, 3.65, 14.95], [-1.91, 7.67, 14.93], [1.25, 4.37, 14.93], [1.89, 1.83, 14.94], [-3.8, 5.83, 14.95], [-1.28, 5.1, 14.93], [-0.65, 2.55, 14.94], [7.79, 3.27, 17.1], [4.63, 6.56, 17.12], [5.25, 4.0, 17.12], [-0.43, 8.01, 17.08], [2.1, 7.29, 17.1], [2.72, 4.74, 17.11], [3.36, 2.18, 17.1], [0.2, 5.47, 17.08], [0.83, 2.92, 17.1], [-4.85, 6.92, 17.1], [-2.32, 6.2, 17.08], [-1.69, 3.64, 17.1], [1.49, 9.84, 12.81], [-1.68, 13.18, 12.79], [-1.06, 10.58, 12.81], [-6.72, 14.62, 12.84], [-4.21, 13.83, 12.81], [-3.6, 11.31, 12.72], [-2.98, 8.77, 12.84], [-6.16, 12.04, 12.81], [-5.5, 9.49, 12.82], [-4.85, 6.94, 12.82], [-8.68, 12.82, 12.82], [-8.04, 10.24, 12.82], [-3.79, 15.31, 14.93], [-0.65, 12.03, 14.97], [-0.01, 9.49, 14.97], [-5.69, 13.49, 14.9], [-3.16, 12.76, 14.94], [-2.54, 10.23, 14.95], [-8.22, 14.23, 14.92], [-5.07, 10.95, 14.93], [-4.44, 8.4, 14.95], [-10.13, 12.4, 14.94], [-7.61, 11.67, 14.93], [-6.97, 9.12, 14.94], [1.46, 9.84, 17.1], [-1.69, 13.13, 17.11], [-1.07, 10.56, 17.11], [-6.75, 14.58, 17.08], [-4.22, 13.86, 17.1], [-3.6, 11.31, 17.11], [-2.96, 8.75, 17.1], [-6.12, 12.04, 17.07], [-5.49, 9.49, 17.1], [-11.17, 13.49, 17.1], [-8.64, 12.76, 17.08], [-8.01, 10.21, 17.1], [-0.82, 0.66, 0.17], [-10.96, 0.7, 0.23], [-12.23, 2.92, 0.24], [-7.16, -1.49, 0.18], [-8.44, 0.67, 0.18], [-9.72, 2.88, 0.2], [-10.93, 5.08, 0.19], [-5.88, 0.67, 0.22], [-7.2, 2.83, 0.24], [-8.42, 5.03, 0.19], [-3.32, 0.67, 0.23], [-4.64, 2.87, 0.28], [-5.91, 5.04, 0.23], [-14.72, 4.3, 2.26], [-9.68, -0.1, 2.27], [-10.95, 2.11, 2.28], [-12.2, 4.32, 2.27], [-7.16, -0.08, 2.27], [-8.44, 2.1, 2.27], [-9.68, 4.3, 2.26], [-4.62, -0.08, 2.28], [-5.9, 2.1, 2.3], [-7.15, 4.29, 2.28], [-2.08, -0.1, 2.26], [-3.36, 2.1, 2.29], [-4.63, 4.31, 2.3], [-10.93, 3.54, 4.33], [-5.88, -0.84, 4.36], [-7.16, 1.34, 4.35], [-8.41, 3.53, 4.33], [-3.35, -0.84, 4.33], [-4.63, 1.35, 4.35], [-5.89, 3.54, 4.35], [-7.14, 5.72, 4.34], [-2.09, 1.33, 4.32], [-12.2, 1.34, 4.35], [-13.45, 3.55, 4.33], [-8.4, -0.85, 4.35], [-9.68, 1.33, 4.34], [-9.67, 2.75, 6.39], [-10.94, 4.98, 6.4], [-5.89, 0.59, 6.42], [-7.15, 2.78, 6.4], [-8.42, 4.96, 6.39], [-3.36, 0.59, 6.39], [-4.62, 2.78, 6.41], [-5.87, 4.97, 6.41], [-0.82, 0.58, 6.38], [-10.93, 0.55, 6.41], [-12.17, 2.78, 6.38], [-7.11, -1.6, 6.44], [-8.41, 0.56, 6.41], [-8.4, 2.0, 8.44], [-9.72, 4.15, 8.42], [-4.63, -0.17, 8.46], [-5.88, 2.04, 8.48], [-7.15, 4.24, 8.44], [-2.11, -0.15, 8.42], [-3.38, 2.01, 8.47], [-4.61, 4.2, 8.48], [-14.73, 4.26, 8.45], [-9.66, -0.2, 8.5], [-10.95, 1.93, 8.47], [-12.2, 4.19, 8.48], [-7.12, -0.17, 8.52], [-7.3, 5.74, 10.51], [-9.53, 1.29, 10.54], [-13.65, 3.49, 10.54], [-5.86, -1.02, 10.57], [-11.14, 3.13, 10.53], [-3.4, -1.0, 10.44], [-7.06, 1.32, 10.56], [-4.66, 1.24, 10.58], [-8.41, 3.51, 10.41], [-2.18, 1.31, 10.55], [-5.92, 3.55, 10.55], [-8.38, -0.87, 10.6], [8.03, 2.86, 0.18], [-2.11, 2.89, 0.22], [-3.39, 5.11, 0.24], [1.69, 0.7, 0.18], [0.4, 2.86, 0.18], [-0.87, 5.07, 0.19], [-2.08, 7.27, 0.2], [2.97, 2.86, 0.22], [1.66, 5.02, 0.23], [0.43, 7.22, 0.19], [5.53, 2.86, 0.23], [4.22, 5.06, 0.28], [2.94, 7.23, 0.22], [-5.88, 6.49, 2.27], [-0.84, 2.09, 2.25], [-2.11, 4.3, 2.27], [-3.36, 6.51, 2.28], [1.69, 2.12, 2.26], [0.41, 4.29, 2.27], [-0.83, 6.48, 2.26], [4.23, 2.12, 2.28], [2.95, 4.3, 2.3], [1.7, 6.48, 2.28], [6.77, 2.1, 2.28], [5.49, 4.29, 2.3], [4.23, 6.5, 2.31], [-2.1, 5.72, 4.32], [2.97, 1.36, 4.34], [1.69, 3.54, 4.34], [0.43, 5.72, 4.33], [5.5, 1.35, 4.34], [4.22, 3.54, 4.35], [2.97, 5.73, 4.35], [1.72, 7.91, 4.34], [6.76, 3.53, 4.35], [-3.36, 3.53, 4.34], [-4.62, 5.74, 4.35], [0.44, 1.34, 4.32], [-0.84, 3.52, 4.32], [-0.82, 4.93, 6.36], [-2.09, 7.14, 6.38], [2.95, 2.8, 6.42], [1.7, 4.98, 6.4], [0.45, 7.16, 6.39], [5.48, 2.78, 6.41], [4.24, 4.98, 6.42], [3.0, 7.17, 6.41], [8.02, 2.77, 6.43], [-2.1, 2.75, 6.39], [-3.35, 4.95, 6.4], [1.72, 0.6, 6.4], [0.44, 2.76, 6.4], [0.47, 4.19, 8.43], [-0.8, 6.32, 8.38], [4.18, 2.03, 8.47], [2.98, 4.26, 8.49], [1.76, 6.46, 8.44], [6.7, 2.01, 8.46], [5.49, 4.22, 8.49], [4.3, 6.42, 8.49], [-5.89, 6.39, 8.5], [-0.83, 2.0, 8.48], [-2.08, 4.14, 8.44], [-3.34, 6.33, 8.48], [1.7, 2.03, 8.5], [1.64, 8.01, 10.51], [-3.36, 3.41, 10.59], [-0.67, 3.45, 10.53], [-4.68, 5.6, 10.57], [2.9, 1.14, 10.57], [-2.01, 5.44, 10.5], [5.3, 1.11, 10.48], [1.83, 3.46, 10.56], [4.23, 3.43, 10.57], [0.66, 5.62, 10.42], [6.69, 3.47, 10.56], [3.08, 5.77, 10.56], [0.42, 1.33, 10.59], [1.71, 9.42, 0.18], [-8.43, 9.46, 0.23], [-9.7, 11.68, 0.24], [-4.63, 7.27, 0.18], [-5.92, 9.43, 0.18], [-7.19, 11.63, 0.2], [-8.4, 13.83, 0.2], [-3.35, 9.43, 0.23], [-4.67, 11.58, 0.24], [-5.89, 13.78, 0.19], [-0.79, 9.43, 0.24], [-2.1, 11.62, 0.28], [-3.38, 13.8, 0.22], [-12.2, 13.06, 2.27], [-7.16, 8.67, 2.27], [-8.42, 10.87, 2.29], [-9.68, 13.08, 2.28], [-4.63, 8.68, 2.28], [-5.91, 10.85, 2.28], [-7.15, 13.05, 2.27], [-2.09, 8.68, 2.28], [-3.37, 10.86, 2.3], [-4.62, 13.04, 2.27], [0.45, 8.66, 2.27], [-0.83, 10.86, 2.3], [-2.1, 13.06, 2.3], [-8.4, 12.3, 4.35], [-3.36, 7.92, 4.34], [-4.63, 10.1, 4.36], [-5.88, 12.29, 4.34], [-0.82, 7.91, 4.32], [-2.09, 10.1, 4.36], [-3.35, 12.29, 4.35], [-4.61, 14.48, 4.31], [0.44, 10.09, 4.34], [-9.67, 10.1, 4.36], [-10.92, 12.3, 4.36], [-5.88, 7.91, 4.36], [-7.15, 10.09, 4.35], [-7.12, 11.52, 6.41], [-8.38, 13.72, 6.41], [-3.36, 9.35, 6.43], [-4.6, 11.54, 6.42], [-5.86, 13.73, 6.37], [-0.83, 9.33, 6.39], [-2.08, 11.54, 6.42], [-3.33, 13.75, 6.36], [1.72, 9.32, 6.42], [-8.4, 9.33, 6.42], [-9.64, 11.53, 6.42], [-4.61, 7.15, 6.43], [-5.88, 9.34, 6.44], [-5.79, 10.78, 8.51], [-7.04, 12.93, 8.45], [-2.11, 8.51, 8.43], [-3.3, 10.81, 8.55], [-4.53, 13.04, 8.42], [0.41, 8.6, 8.47], [-0.86, 10.75, 8.48], [-2.07, 13.03, 8.41], [-12.14, 12.98, 8.51], [-7.14, 8.56, 8.52], [-8.33, 10.74, 8.48], [-9.58, 12.94, 8.5], [-4.6, 8.56, 8.52], [-4.73, 14.57, 10.49], [-9.56, 10.03, 10.59], [-6.87, 10.03, 10.57], [-10.86, 12.23, 10.57], [-3.34, 7.57, 10.59], [-8.14, 12.08, 10.52], [-0.79, 7.52, 10.45], [-4.33, 9.89, 10.59], [-1.94, 9.55, 10.58], [-5.14, 12.17, 10.55], [0.37, 10.22, 10.56], [-5.87, 7.82, 10.6], [-13.26, 1.02, 10.73]]}, "run_times": ["search for forms and paths on the learned potential PET-MAD, 8 runs (107 to 417 atoms): 2 to 3,021 s each on 8 vCPUs (AMD EPYC, Intel Xeon).", "search for forms and paths on the learned potential PET-MAD, 2 runs (416 to 418 atoms): 2,990 to 9,168 s each on 60 vCPUs (Intel Xeon).", "force constants on the learned potential PET-MAD, from which DFT's optimiser starts, 33 runs (416 to 417 atoms): 61 to 172 s each on 32 vCPUs (AMD EPYC, Intel Xeon).", "r²SCAN relaxations of forms, paths and saddles in the DFT code, 34 runs (416 to 417 atoms): 64 to 543 s each on one H100.", "search for forms and paths on the learned potential PET-MAD, 4 runs (416 to 417 atoms): 2 to 1,478 s each on 32 vCPUs (AMD EPYC, Intel Xeon).", "r²SCAN single point, with a search for lower electronic states, in the DFT code, 17 runs (107 to 417 atoms): 27 to 313 s each on one H100.", "PBEsol stresses of the perfect crystal, for its lattice, in the DFT code (1 atoms): 4 s on 16 vCPUs (AMD EPYC).", "PBEsol single point, with a search for lower electronic states, in the DFT code, 10 runs (107 to 417 atoms): 21 to 81 s each on one H100.", "RPBE stresses of the perfect crystal, for its lattice, in the DFT code (1 atoms): 5 s on 16 vCPUs (AMD EPYC).", "RPBE single point, with a search for lower electronic states, in the DFT code, 10 runs (107 to 417 atoms): 21 to 99 s each on one H100.", "r²SCAN relaxations of forms, paths and saddles in the DFT code, 12 runs (107 to 108 atoms): 187 to 1,778 s each on 8 vCPUs (AMD EPYC, AMD EPYC 9755).", "r²SCAN single point, with a search for lower electronic states, in the DFT code, 2 runs (108 atoms): 371 to 647 s each on 16 vCPUs (AMD EPYC, Intel Xeon 6975P-C).", "PBEsol single point, with a search for lower electronic states, in the DFT code (108 atoms): 311 s on 8 vCPUs (AMD EPYC).", "RPBE single point, with a search for lower electronic states, in the DFT code (108 atoms): 339 s on 8 vCPUs (AMD EPYC)."]}